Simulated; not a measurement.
{"title": "Ni dissolved in Ta₄N₅", "series": ["Guests in Ta₄N₅, between the sites", "Guests in Ta₄N₅, on the N site", "Guests in Ta₄N₅, on the Ta site", "Ni in conducting nitrides, between the sites", "Ni in conducting nitrides, on a metal's site", "Ni in conducting nitrides, on a non-metal's site"], "method": "Plane-wave PAW DFT in our DFT code, in a neutral periodic cell of the ideal crystal, of fixed size, at 0 K, with no zero-point energy or spin–orbit coupling. The learned potential PET-MAD-S 1.6 proposed starting structures, and gives none of the values. r²SCAN relaxed them with quicker settings: a 2×2×2 k-mesh, a smearing of 0.2 eV, coarser grids, larger cores for a host's late metals, and plane waves that fade out around 390 eV. r²SCAN's energies are single points at those structures, on a 5×5×5 mesh (interpolated from a coarser one) with that cutoff at 510 eV and a search for lower electronic and magnetic states, and are extrapolated from a smearing of 0.1 eV to none. PBEsol, RPBE and optB86b-vdW gave single points on the coarse mesh, with spin only where r²SCAN has moments and with those structures stretched to each one's own lattice, and take r²SCAN's correction for the mesh. Tantalum has 13 valence electrons.", "definitions": "A solution energy is that of putting one guest atom in the crystal, and is positive where that costs energy. The guest comes from face-centred cubic Ni, whose atoms' moments, in μB, are 0.7 in r²SCAN, 0.6 in PBEsol, 0.7 in RPBE and 0.6 in optB86b-vdW. A removed host atom goes to a reservoir at either of two limits. Each is where the host meets that pure element (body-centred cubic Ta; N₂ gas) or, if that comes first, where the other element's vacancies cost nothing. Each method has its own limits, which are named as in r²SCAN. These are outer bounds, which ignore antisites, the host's other compounds and any that the guest would form. A relaxation volume is by how much the defect would swell the crystal at a fixed shape (which the bulk modulus also assumes), from the cell's pressure. The strain energy is roughly what that swelling would take off the solution energy, and hasn't been taken off. A route's highest saddle includes the making of any vacancy, and so is its activation energy in equilibrium, along its easiest direction. Routes and sites that aren't listed aren't compared, and may be lower.", "known_errors": "These solution energies haven't been checked against measurements. Interstitials' barriers in compounds haven't been checked against measurements. In tests, a final mesh 1.6 times as dense moved 9 solution energies by 0.03 eV on average (0.9% of their size, and 0.06 eV at most). Cells of twice the size moved 15 solution energies by 0.05 eV on average (1.4% of their size, and 0.19 eV at most). VASP in our DFT code's place moved 9 solution energies by 0.01 eV on average (0.3% of their size, and 0.03 eV at most).", "host": {"name": "Ta₄N₅", "structure": "rock salt with ordered vacancies on a fifth of the metal sites", "space_group": "I4/m (87)", "r²SCAN lattice constants, Å": [6.864, 6.864, 4.267], "r²SCAN bulk modulus, GPa": 311, "supercell": "135 sites, at least 12.6 Å from their images", "formation energy, eV per atom": {"r²SCAN": -1.26, "PBEsol": -1.26, "RPBE": -0.89, "optB86b-vdW": -1.26}, "r²SCAN mean Bader charges, e": {"Ta": 2.19, "N": -1.75}, "r²SCAN chemical potentials, in eV from the pure elements'": {"Ta-rich": {"Ta": 0.0, "N": -2.27}, "N-rich (where Ta vacancies cost nothing)": {"Ta": -1.96, "N": -0.7}}}, "sites": {"on the Ta site": {"solution energy, eV": {"against pure Ta": {"r²SCAN": 3.01, "PBEsol": 3.61, "RPBE": 3.04, "optB86b-vdW": 3.43}, "Ta-rich": {"r²SCAN": 3.01, "PBEsol": 3.61, "RPBE": 3.04, "optB86b-vdW": 3.43}, "N-rich (where Ta vacancies cost nothing)": {"r²SCAN": 1.05, "PBEsol": 0.78, "RPBE": 1.27, "optB86b-vdW": 0.87}}, "agreement": "r²SCAN, PBEsol, RPBE and optB86b-vdW put its value against pure Ta from 3.01 to 3.61 eV, a spread of 20% of r²SCAN's value.", "in r²SCAN": {"guest's nearest atoms' distances, Å": {"N": [1.92, 2.08, 2.17, 2.17, 2.46]}, "guest's Bader charge, e": 0.8, "guest's Bader volume, Å³": 9.5, "guest's moment, μB": 0.9, "relaxation volume, Å³": -0.6, "those distances in the perfect crystal, Å": {"N": [2.07, 2.14, 2.14, 2.17, 2.2, 2.21]}, "guest's distance from the site, Å": 0.42, "largest move of a host atom, Å": 0.18, "strain energy of the fixed cell, eV": 0.0, "atoms around the guest (x y z from it, Å)": "N 0.45 1.87 0.00; N 1.74 -1.13 0.00; N -0.27 -0.45 -2.10; N -0.27 -0.45 2.10; N -2.42 0.44 0.00; Ta 2.38 0.92 0.01; N -0.94 -2.45 0.00; Ta -1.48 2.36 0.00; Ta 1.82 -1.01 2.08; Ta 1.81 -1.01 -2.08; Ta -2.32 0.18 -2.11; Ta -2.32 0.18 2.11; Ta -1.07 -2.45 2.03; Ta -1.07 -2.45 -2.03; Ta 1.11 -3.22 0.00; N 2.50 1.07 -2.15; N 2.50 1.07 2.15"}}, "on the N site": {"solution energy, eV": {"against pure N": {"r²SCAN": 3.25, "PBEsol": 3.11, "RPBE": 2.6, "optB86b-vdW": 3.12}, "Ta-rich": {"r²SCAN": 0.98, "PBEsol": 0.84, "RPBE": 0.99, "optB86b-vdW": 0.85}, "N-rich (where Ta vacancies cost nothing)": {"r²SCAN": 2.55, "PBEsol": 3.11, "RPBE": 2.4, "optB86b-vdW": 2.89}}, "agreement": "r²SCAN, PBEsol, RPBE and optB86b-vdW put its value against pure N from 2.60 to 3.25 eV, a spread of 20% of r²SCAN's value.", "in r²SCAN": {"guest's nearest atoms' distances, Å": {"N": [2.31, 2.31, 2.41, 2.44], "Ta": [2.52, 2.52, 2.56, 2.57]}, "guest's Bader charge, e": -0.3, "guest's Bader volume, Å³": 12.4, "guest's moment, μB": 0.0, "relaxation volume, Å³": 2.5, "those distances in the perfect crystal, Å": {"Ta": [2.14, 2.14, 2.17, 2.2, 2.21]}, "guest's distance from the site, Å": 1.26, "largest move of a host atom, Å": 0.12, "strain energy of the fixed cell, eV": 0.0, "atoms around the guest (x y z from it, Å)": "N 0.89 -0.24 -2.12; N 0.90 -0.24 2.12; N 1.56 1.84 0.01; N 0.29 -2.42 0.00; Ta -1.12 0.50 -2.20; Ta -1.12 0.50 2.20; Ta -0.57 2.50 0.00; Ta -1.85 -1.79 0.01; Ta 0.20 -2.17 -2.11; Ta 0.20 -2.17 2.11; N 3.02 -0.88 0.00; Ta 1.66 1.67 -2.19; Ta 1.66 1.68 2.20; N -1.89 -1.59 -2.14; N -1.89 -1.59 2.15; N -0.40 2.53 -2.12; N -0.40 2.53 2.12; Ta -3.15 1.16 0.00", "each Wyckoff site's energy over the lowest, with the quicker settings, eV": [["2b", 1.09], ["8h", 0.0]]}}, "added, as an interstitial": {"solution energy, eV": {"r²SCAN": 2.18, "PBEsol": 1.86, "RPBE": 2.19, "optB86b-vdW": 1.89}, "agreement": "r²SCAN, PBEsol, RPBE and optB86b-vdW put it from 1.86 to 2.19 eV, a spread of 15% of r²SCAN's value.", "in r²SCAN": {"form": "The guest lies off the sites, 1.61 Å from the nearest.", "guest's nearest atoms' distances, Å": {"N": [1.88, 2.08, 2.12]}, "guest's Bader charge, e": 0.43, "guest's Bader volume, Å³": 9.8, "guest's moment, μB": 0.0, "relaxation volume, Å³": 4.5, "atoms around the guest (x y z from it, Å)": "N 0.22 0.16 1.86; N -0.39 -1.96 -0.57; N -1.88 0.82 -0.57; N 2.38 -0.47 -0.56; Ta -0.51 -1.81 1.68; N 0.89 2.30 -0.57; Ta -1.72 0.92 1.67; N 0.25 0.18 -2.70; Ta 2.16 -0.55 1.63; Ta 0.96 2.10 1.63; Ta -2.51 -1.34 -0.57; Ta 1.76 -2.57 -0.57; N -2.56 -1.13 1.57; Ta -1.26 2.92 -0.56; Ta -0.48 -1.78 -2.74; Ta -1.71 0.90 -2.74; N 1.53 -2.62 1.57; Ta 2.98 1.68 -0.55", "strain energy of the fixed cell, eV": 0.01}}}, "compared": {"Ta-rich": {"lowest of these sites": {"r²SCAN": "N site", "PBEsol": "N site", "RPBE": "N site", "optB86b-vdW": "N site"}, "each route's highest saddle over the guest on its lowest site, eV": {"as an interstitial": {"r²SCAN": 6.03, "PBEsol": 6.43, "RPBE": 5.95, "optB86b-vdW": 6.2}}}, "N-rich (where Ta vacancies cost nothing)": {"lowest of these sites": {"r²SCAN": "Ta site", "PBEsol": "Ta site", "RPBE": "Ta site", "optB86b-vdW": "Ta site"}, "each route's highest saddle over the guest on its lowest site, eV": {"as an interstitial": {"r²SCAN": 5.96, "PBEsol": 6.5, "RPBE": 5.66, "optB86b-vdW": 6.18}}}}, "run_times": ["r²SCAN relaxation of the perfect supercell, in our DFT code (135 atoms): 188 s on 16 vCPUs (AMD EPYC).", "r²SCAN single points at the full cutoff, on the fine mesh with a search for lower electronic states, and on the coarse mesh, in our DFT code, 8 runs (135 to 136 atoms): 647 to 2,104 s each on 16 vCPUs (AMD EPYC, AMD EPYC 9755, Intel Xeon).", "single points in PBEsol, RPBE, optB86b-vdW, in our DFT code, 4 runs (135 to 136 atoms): 196 to 1,546 s each on 8 vCPUs (AMD EPYC, AMD EPYC 9755).", "relaxations of a reference crystal or molecule in each functional, in our DFT code, 8 runs (1 to 9 atoms): 5 to 170 s each on 8 vCPUs (AMD EPYC).", "a search for single sites' forms with the learned potential PET-MAD-S 1.6, which only proposes structures, 2 runs (135 atoms): 274 to 383 s each on 4 vCPUs (AMD EPYC).", "r²SCAN relaxations of one site, in our DFT code, 2 runs (135 atoms): 521 to 858 s each on 8 vCPUs (AMD EPYC).", "a search for forms and paths with the learned potential PET-MAD-S 1.6, which only proposes structures, 2 runs (136 atoms): 3,417 to 4,400 s each on 8 vCPUs (AMD EPYC).", "a stretch of the search for the lowest path, which is many r²SCAN relaxations and elastic bands, in our DFT code, 25 runs (136 atoms): 575 to 4,184 s each on 16 vCPUs (AMD EPYC, Intel Xeon).", "a search for forms and paths with the learned potential PET-OMat-S 1.0, which only proposes structures (136 atoms): 4,623 s on 8 vCPUs (AMD EPYC).", "single points in HSE06, in our DFT code (136 atoms): 64 s on one H100."]}